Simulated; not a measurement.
{"formula": "Y2As4O9", "space_group": "P-1", "property": "band gap", "method": {"name": "HSE06, without phonons or spin–orbit coupling, but for the values that name the coupling", "program": "dft", "known_error": "In our tests on crystals other than halides to which it gave 4 to 6 eV, HSE06 missed 14 measured band gaps by 0.4 eV on average, nearly always too narrow, and 28 edges of absorption by as much, either way."}, "notes": ["Coordinates of k are in the reciprocal axes of the conventional cell."], "values": {"band_gap_eV": 4.38, "gap_type": "indirect", "valence_top_at": "zone-boundary point k = (0.5, 0, 0)", "conduction_bottom_at": "Γ", "least_direct_gap_eV": 4.48, "least_direct_gap_at": "Γ", "band_gap_with_spin_orbit_eV": 4.38}, "structure": {"cell": {"a": 6.7, "b": 7.444, "c": 9.613, "alpha": 95.73, "beta": 104.07, "gamma": 104.51}, "sites": [["Y", "2i", 0.2224, 0.0318, 0.409], ["Y", "2i", 0.2565, 0.5594, 0.3813], ["As", "2i", 0.1849, 0.2714, 0.0715], ["As", "2i", 0.2433, 0.4177, 0.7112], ["As", "2i", 0.3077, 0.8525, 0.7047], ["As", "2i", 0.3212, 0.743, 0.0846], ["O", "2i", 0.014, 0.729, 0.3332], ["O", "2i", 0.1001, 0.829, 0.0004], ["O", "2i", 0.1249, 0.6041, 0.645], ["O", "2i", 0.1274, 0.966, 0.6232], ["O", "2i", 0.1774, 0.5156, 0.1223], ["O", "2i", 0.2189, 0.247, 0.2528], ["O", "2i", 0.3427, 0.3743, 0.559], ["O", "2i", 0.3745, 0.8426, 0.2644], ["O", "2i", 0.4103, 0.8296, 0.5505]], "relaxed_in": "r²SCAN", "starting_structure": "a guess, made by putting other elements into another crystal's structure, and relaxing or resizing it with learned potentials"}, "ground_state": {"method": "r²SCAN", "program": "dft", "energy_above_hull_meV_per_atom": 8, "band_gap_eV": 3.6, "magnetic_order": "none"}, "notes_on_the_results": {"notes": ["Spin–orbit coupling doesn't change the gap in r²SCAN on this structure, and so is taken not to change HSE06's."]}, "run_times": {"this_property": ["HSE06 single point with band energies (30 atoms, 18 k-points, bands at 6 k-points): 35 s on 16 vCPUs (AMD EPYC).", "r²SCAN+SOC single point with band energies (30 atoms, 24 k-points, with a search for the band edges over many further k-points): 31 s on 16 vCPUs (AMD EPYC).", "Together these used 18 vCPU-minutes.", "Of these, the runs added for a study of the band edges with spin–orbit coupling (methods run: r²SCAN+SOC) used 8.3 vCPU-minutes.", "A calculation may also rest on runs that weren't added for it."]}}